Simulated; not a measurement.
{"reaction": "Hf(CH3)2Cp2 + SiH(NH2)3 → HfH(CH3)Cp2 + Si(CH3)(NH2)3", "site": "SiH(NH2)3 stands for a hydride on nitride. The surface is silicon nitride.", "what": "Exchange. It breaks Hf–C and Si–H, and makes Hf–H and Si–C.", "abbreviations": {"Cp": "cyclopentadienyl, C5H5"}, "about": "In area-selective deposition, unwanted growth often starts at a few sites or flaws of the surface that should stay bare. This is one first reaction at such a site, of a precursor, a fragment of one, an inhibitor, a co-reactant or a by-product. The second reactant is a small molecule that stands for one site of a surface, and its other groups only cap the bonds that would go on into the solid. It's free in the gas, so it lacks the solid's stiffness, crowding and neighbouring sites, and a cap that bends round and binds can set a value or a trend. Each molecule is taken as a monomer, though some dimerise, as many of Al's do. The entropies and rates are those of two free molecules, so they don't give a chance of sticking to a surface. The reaction was listed by rule, so the same pair may react faster in another way, and its molecules may never have been made. A complex may be held by a cap, and needn't be the lowest. Formulas show which atoms were joined at the start, and no multiple bonds.", "method": {"program": "PySCF 2.15.1, in Gaussian basis sets with density fitting. Elements beyond Kr have scalar-relativistic core potentials, and lighter ones no relativity.", "search": "The learned potential OrbMol-v2 searched each molecule's shapes, conformers and spins. It sought the path from random guesses with the bonds half made, and by drawing the free molecules together, and followed each saddle down on both sides. Isomers of one complex are taken to interconvert freely.", "structures": "The lowest few forms of each molecule and the lowest path's saddles were relaxed in ωB97X-D3(BJ), in def2-TZVP with def2-SVP on C and H. So were that path's intermediates, and the reactants' complex and the deepest one where the potential binds them by over 34 kJ/mol, in one whole spin. That functional also gave the harmonic vibrations (by finite differences), the dipoles, the Mayer bond orders and the Hirshfeld charges, whose free atoms are spherical, spin-restricted Hartree–Fock ones.", "energies": "Single points on those structures in def2-TZVPD, with no counterpoise correction. ωB97M-V is the main method, and each molecule has the spin that is lowest in it. Open shells are unrestricted, and so is a singlet saddle, pair's complex or molecule with a partly filled d shell, where ωB97X-D3(BJ) finds that lower. Those states were tested for stability only in that functional, from which the others start. The d⁰ molecules of Cr, Ru and Os were tested too, unless a doubt says otherwise, but are taken as open shells only where all four functionals prefer that by 8 kJ/mol or more, since exact exchange favours it. Other singlet molecules are restricted and untested. r²SCAN has no exact exchange, and usually puts barriers too low. Spin–orbit coupling is left out, but for the levels of free O, OH and halogen atoms, which are from separate first-order PBE0 runs in our DFT code.", "thermal_terms": "Ideal gases at 1 bar, of rigid rotors with unscaled harmonic vibrations, each in one conformer. The entropy of modes under about 100 cm⁻¹ is damped by Grimme's formula. All the methods share these terms.", "rates": "Transition-state theory from the free reactants over each saddle, with Eckart's tunnelling. That is in series with their meeting, as hard spheres 5 Å across, and with the products' parting, by detailed balance with such a meeting (or for a single product, with its falling apart at kT/h). They're forward rates, in the limit of high pressure, with any complex in a steady state. An error of 10 kJ/mol changes one eightfold at 300 °C. The shared entropies' error can be tenfold too, and isn't in the spread."}, "known_errors": ["Against measurements on small molecules, ωB97M-V missed three of our five marks. Its reaction enthalpies are off by 7 kJ/mol on average (8%) in 27 cases with no transition metal, which passed, and by 20 (24%) in 14 with one, which missed. Its 16 rates of abstraction are off threefold on average, which passed. Its 12 other rates are off twentyfold, and their changes between like cases by 106%, which missed. The worst are its only two of transition metals: Ti(NMe2)4 with NH3 is ten million times too slow, for no known reason, and Fe(CO)4 with H2, which changes spin, 20,000 times too fast. Its 20 activation energies are off by 7 kJ/mol (42%), which missed. In that order CCSD(T), which lacks that Ti case, is off by 6%, 16%, elevenfold, eightfold and 21%. Four more cases have no calculated rate. Nearly all the rates are of silanes and germanes, and none is of Mo, W, Ru, Rh or Ir, nor of an exchange between centres, a silylation, an addition to an oxo or a transfer of O.", "In 47 random cases with a rate, most of them small, a separate search from other random starts gave one over ten times higher in 1 (2%), by 300,000 times, and over ten times lower in 2.", "DFT refines only the potential's lowest saddle for a stage, unless that fails. ", "No site's model was checked against a measurement on a surface. So a small difference between two sites may be chance."], "molecules": {"Hf(CH3)2Cp2": {"spin": "singlet", "reacting_bonds": ["Hf–C 2.25 Å, order 1.07"], "charges_e": ["Hf +0.53"], "dipole_D": 1.9, "symmetry_number": 2}, "SiH(NH2)3": {"spin": "singlet", "reacting_bonds": ["Si–H 1.49 Å, order 0.95"], "charges_e": ["Si +0.42"], "dipole_D": 1.11, "symmetry_number": 1}, "HfH(CH3)Cp2": {"spin": "singlet", "reacting_bonds": ["Hf–H 1.86 Å, order 0.96"], "charges_e": ["Hf +0.47"], "dipole_D": 2.21, "symmetry_number": 1}, "Si(CH3)(NH2)3": {"spin": "singlet", "reacting_bonds": ["Si–C 1.87 Å, order 1.12"], "charges_e": ["Si +0.45"], "dipole_D": 0.77, "symmetry_number": 1}}, "reaction_enthalpy_at_298_K_kJ_mol": {"ωB97M-V": -19.8, "PW6B95-D3(BJ)": -17.2, "PBE0-D3(BJ)": -21.2, "r²SCAN-D4": -19.0, "range": "4.0 kJ/mol, 21% of their mean size", "signs": "agree"}, "of_which_zero_point_kJ_mol": -1.7, "reaction_entropy_at_298_K_J_mol_K": 11.4, "ωB97M-V_reaction_free_energy_at_1_bar_kJ_mol": {"100 °C": -24.0, "200 °C": -25.0, "300 °C": -25.9, "400 °C": -26.9}, "paths": [{"whole_spin": "singlet", "tries": 224, "path": "The lowest found. A lower one may exist.", "stages": [{"imaginary_mode_cm-1": "66i", "enthalpy_over_the_free_reactants_at_298_K_kJ_mol": {"ωB97M-V": 76.8, "PW6B95-D3(BJ)": 61.2, "PBE0-D3(BJ)": 63.4, "r²SCAN-D4": 67.8, "range": "15.6 kJ/mol, 23% of their mean size", "signs": "agree"}, "of_which_zero_point_kJ_mol": 13.1, "entropy_at_298_K_J_mol_K": -215.9, "parting": ["Hf–C 2.80 Å, order 0.19", "Si–H 1.71 Å, order 0.37"], "forming": ["Hf–H 1.86 Å, order 0.55", "Si–C 1.95 Å, order 0.96"], "other_bonds_between_the_two": ["Hf–Si 3.28 Å, order 0.24"], "charge_on_the_first_reactants_atoms_e": 0.19, "structure_Å": "Hf 0.00 0.00 0.00; C 1.75 1.48 0.13; H 2.50 1.12 0.85; H 2.27 1.61 -0.84; H 1.45 2.49 0.46; C -0.71 2.13 -1.67; H 0.20 1.64 -2.04; H -0.78 3.06 -2.25; H -0.53 2.47 -0.64; C 0.07 -0.46 2.42; H 0.94 -0.98 2.82; C -0.08 0.94 2.32; H 0.66 1.68 2.62; C -1.34 1.21 1.74; H -1.76 2.19 1.50; C -2.00 -0.03 1.52; H -2.99 -0.16 1.08; C -1.13 -1.07 1.93; H -1.34 -2.13 1.89; C 0.06 -1.54 -1.98; H -0.67 -1.38 -2.77; C -0.10 -2.34 -0.82; H -0.98 -2.93 -0.58; C 1.09 -2.24 -0.05; H 1.29 -2.75 0.89; C 1.97 -1.36 -0.72; H 2.96 -1.06 -0.38; C 1.33 -0.92 -1.91; H 1.75 -0.23 -2.64; N -2.03 0.87 -3.65; H -2.77 0.54 -4.25; H -1.36 1.43 -4.15; Si -2.37 1.14 -1.96; H -1.62 0.00 -0.92; N -3.33 2.34 -1.16; H -3.00 3.28 -1.03; H -4.34 2.31 -1.23; N -3.69 -0.07 -1.94; H -4.17 -0.19 -1.06; H -3.46 -0.98 -2.30"}], "lowest_complexes_found": [{"what": "the products' complex", "enthalpy_over_the_free_reactants_at_298_K_kJ_mol": {"ωB97M-V": -57.0, "PW6B95-D3(BJ)": -62.2, "PBE0-D3(BJ)": -60.2, "r²SCAN-D4": -54.0, "range": "8.2 kJ/mol, 14% of their mean size", "signs": "agree"}, "entropy_at_298_K_J_mol_K": -203.3, "parting": ["Hf–C 4.28 Å, order 0.00", "Si–H 3.28 Å, order 0.00"], "forming": ["Hf–H 1.88 Å, order 0.92", "Si–C 1.86 Å, order 1.17"], "other_bonds_between_the_two": ["Hf–N 2.45 Å, order 0.39"], "charge_on_the_first_reactants_atoms_e": -0.06}]}], "rates": {"°C": [100, 200, 300, 400], "log10_rate_constant_cm3_per_molecule_and_s": {"ωB97M-V": [-28.5, -26.2, -24.7, -23.6], "PW6B95-D3(BJ)": [-26.4, -24.5, -23.2, -22.4], "PBE0-D3(BJ)": [-26.7, -24.7, -23.4, -22.5], "r²SCAN-D4": [-27.3, -25.2, -23.8, -22.9], "range": [2.1, 1.7, 1.5, 1.2]}, "ωB97M-V_log10_chance_per_collision": [-19.0, -16.7, -15.2, -14.1], "ωB97M-V_limited_at_300_°C_by": "a saddle", "ωB97M-V_tunnelling_factor_at_the_highest_saddle": [1.0, 1.0, 1.0, 1.0]}, "run_times": ["search over shapes, conformers and spins, with the learned potential OrbMol-v2, 2 runs (26 to 29 atoms): 106 to 193 s each on 16 vCPUs (AMD EPYC, Intel Xeon).", "ωB97X-D3(BJ) relaxations and vibrations, and single points in four functionals, in PySCF, 4 runs (11 to 29 atoms): 147 to 4,411 s each on 8 vCPUs (AMD EPYC).", "search over shapes, conformers and spins, with the learned potential OrbMol-v2, 2 runs (11 to 14 atoms): 30 to 54 s each on 4 vCPUs (AMD EPYC).", "search for a reaction's path, with the learned potential OrbMol-v2, 2 runs (40 atoms): 3,542 to 4,528 s each on 16 vCPUs (AMD EPYC).", "ωB97X-D3(BJ) saddle search and vibrations, and single points in four functionals, in PySCF (40 atoms): 5,909 s on 32 vCPUs (Intel Xeon).", "ωB97X-D3(BJ) relaxation of a complex, its vibrations, and single points in four functionals, in PySCF (40 atoms): 6,503 s on 32 vCPUs (AMD EPYC)."]}